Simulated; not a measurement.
{"series": "Adsorption of SiHCl3 on H-ended (100) faces", "what_changes": "the semiconductor", "about": "These values are gathered from the members' own records, and the series may have further members that aren't given here. A pair of members is compared in the methods that have both. The methods disagree on it if two put it in opposite orders, each by more than any stated margin, and it's otherwise too close to tell if one is within that margin. Signs are counted likewise. A percentage is null where the mean size is within the margin. Agreement between methods doesn't show that they're right.", "quantities": [{"quantity": "adsorption energy, in eV", "methods_and_checks": ["Plane-wave PAW DFT, with one adsorbate in a periodic slab's cell. A learned potential proposed the poses, r²SCAN+rVV10 relaxed the best, and the other functionals took its lowest structure, which they relaxed again on metals and left as it was elsewhere, so another form may be lower in them. Each value is for the lowest structure found in which the adsorbate stays whole, counted from the clean slab and the free adsorbate, and is negative for binding. A member that reacted in every start, or in effect in its lowest structure, is missing. Reactions weren't searched for and no barrier was calculated, so a member with no remark on a lower product may be only metastable too. Members can also differ in their cell, as each one's coverage shows, and unlike surfaces in their slab's thickness and in how fully they're ended."], "members": [{"member": "Si(100)-(2×1), with one H on each dimer atom", "note": "0.8 per nm²; no bond to the surface; its class is unchecked against measurements", "r²SCAN+rVV10": -0.3, "rev-vdW-DF2": -0.3, "RPBE-D3": -0.3, "HSE06-D3": -0.46, "ωB97M-V": -0.39}, {"member": "Si₀.₅Ge₀.₅(100)-(2×1), with one H on each dimer atom", "note": "0.8 per nm²; no bond to the surface; its class is unchecked against measurements", "r²SCAN+rVV10": -0.31, "rev-vdW-DF2": -0.31, "RPBE-D3": -0.32, "HSE06-D3": -0.48, "ωB97M-V": -0.4}, {"member": "Ge(100)-(2×1), with one H on each dimer atom", "note": "0.8 per nm²; no bond to the surface; its class is unchecked against measurements", "r²SCAN+rVV10": -0.32, "rev-vdW-DF2": -0.27, "RPBE-D3": -0.29, "HSE06-D3": -0.47, "ωB97M-V": -0.42}], "agreement": {"margin": 0.05, "all methods": {"on_each_member's_sign": {"agree": 3, "disagree": 0}, "on_each_pair's_order": {"agree": 0, "disagree": 0, "too_close_to_tell": 3}}, "rev-vdW-DF2 against r²SCAN+rVV10": {"on_each_member's_sign": {"agree": 3, "disagree": 0}, "on_each_pair's_order": {"agree": 0, "disagree": 0, "too_close_to_tell": 3}, "mean_difference": 0.0167, "mean_absolute_difference_as_percent_of_the_mean_size": 5.4, "mean_absolute_difference_in_changes_between_members_as_percent_of_their_mean_size": null}, "RPBE-D3 against r²SCAN+rVV10": {"on_each_member's_sign": {"agree": 3, "disagree": 0}, "on_each_pair's_order": {"agree": 0, "disagree": 0, "too_close_to_tell": 3}, "mean_difference": 0.00667, "mean_absolute_difference_as_percent_of_the_mean_size": 4.3, "mean_absolute_difference_in_changes_between_members_as_percent_of_their_mean_size": null}, "HSE06-D3 against r²SCAN+rVV10": {"on_each_member's_sign": {"agree": 3, "disagree": 0}, "on_each_pair's_order": {"agree": 0, "disagree": 0, "too_close_to_tell": 3}, "mean_difference": -0.16, "mean_absolute_difference_as_percent_of_the_mean_size": 51.6, "mean_absolute_difference_in_changes_between_members_as_percent_of_their_mean_size": null}, "ωB97M-V against r²SCAN+rVV10": {"on_each_member's_sign": {"agree": 3, "disagree": 0}, "on_each_pair's_order": {"agree": 0, "disagree": 0, "too_close_to_tell": 3}, "mean_difference": -0.0933, "mean_absolute_difference_as_percent_of_the_mean_size": 30.1, "mean_absolute_difference_in_changes_between_members_as_percent_of_their_mean_size": null}}}]}